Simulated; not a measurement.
{"material": "ZrAu3", "structure_type": "space group Pmmn", "space_group": "Pmmn (59)", "method": "Plane-wave PAW DFT, on a perfect, fully ordered crystal. r²SCAN, PBEsol and RPBE each relaxed it at 0 K within its space group, and searched its primitive cell for a lower electronic or magnetic state. Each keeps its own lattice. The main method is r²SCAN, whose lattice and moments any further method takes, with no such search. Spin–orbit coupling is left out unless it's named. The values are thermal means at 295 K over the interpolated bands' Fermi surface, of both spins. ρλ is the resistivity times the mean free path if every state has the same path, and at equal specularity and reflection a lower one usually means that walls and grain boundaries cost less. Its mean is that of the mean conductivity. The ballistic conductance is per area of the named plane. Sheets are counted in the double-zone scheme where the space group sticks bands together. A separate HSE06 run did search for a lower state, and the doubts give its result. These values have no lab check of their own.", "conventional_cell_by_method": {"r²SCAN": {"a_A": 4.8404, "b_A": 6.1386, "c_A": 4.917}, "PBEsol": {"a_A": 4.7974, "b_A": 6.0591, "c_A": 4.8917}, "RPBE": {"a_A": 4.9065, "b_A": 6.227, "c_A": 4.9928}}, "primitive_cell_in_r²SCAN": {"vectors_A": [[4.8404, 0.0, 0.0], [0.0, 6.1386, 0.0], [0.0, 0.0, 4.917]], "fractional_sites": [["Zr", 0.0, 0.0, 0.1613], ["Zr", 0.5, 0.5, 0.8387], ["Au", 0.0, 0.5, 0.1605], ["Au", 0.5, 0.0, 0.8395], ["Au", 0.0, 0.2535, 0.6651], ["Au", 0.0, 0.7465, 0.6651], ["Au", 0.5, 0.7535, 0.3349], ["Au", 0.5, 0.2465, 0.3349]]}, "by_method": {"r²SCAN": {"rho_lambda_1e-16_ohm_m2": {"along a": 17.1, "along b": 9.34, "along c": 20.0, "mean": 13.9}, "ballistic_conductance_1e15_S_m2": {"(001)": 0.403, "(100)": 0.477, "(010)": 0.706, "(110)": 0.549, "(101)": 0.472, "(011)": 0.558, "(111)": 0.518, "mean over all planes": 0.539}, "area_of_both_spins_per_A2": 22.0, "mean_speed_1e5_m_s": 5.57, "states_per_eV_and_atom": 0.481}, "PBEsol": {"rho_lambda_1e-16_ohm_m2": {"along a": 17.3, "along b": 9.13, "along c": 20.5, "mean": 13.9}, "ballistic_conductance_1e15_S_m2": {"(001)": 0.393, "(100)": 0.476, "(010)": 0.717, "(110)": 0.551, "(101)": 0.468, "(011)": 0.563, "(111)": 0.518, "mean over all planes": 0.54}, "area_of_both_spins_per_A2": 22.0, "mean_speed_1e5_m_s": 5.43, "states_per_eV_and_atom": 0.484}, "RPBE": {"rho_lambda_1e-16_ohm_m2": {"along a": 17.6, "along b": 9.44, "along c": 20.7, "mean": 14.2}, "ballistic_conductance_1e15_S_m2": {"(001)": 0.395, "(100)": 0.466, "(010)": 0.695, "(110)": 0.538, "(101)": 0.458, "(011)": 0.546, "(111)": 0.507, "mean over all planes": 0.528}, "area_of_both_spins_per_A2": 21.5, "mean_speed_1e5_m_s": 5.06, "states_per_eV_and_atom": 0.543}, "r²SCAN with spin–orbit coupling": {"rho_lambda_1e-16_ohm_m2": {"along a": 19.0, "along b": 10.4, "along c": 20.9, "mean": 15.2}, "ballistic_conductance_1e15_S_m2": {"(001)": 0.372, "(100)": 0.426, "(010)": 0.632, "(110)": 0.503, "(101)": 0.431, "(011)": 0.515, "(111)": 0.479, "mean over all planes": 0.493}, "area_of_both_spins_per_A2": 20.1, "mean_speed_1e5_m_s": 5.26, "states_per_eV_and_atom": 0.468}, "LAK": {"rho_lambda_1e-16_ohm_m2": {"along a": 16.9, "along b": 9.43, "along c": 19.8, "mean": 13.9}, "ballistic_conductance_1e15_S_m2": {"(001)": 0.41, "(100)": 0.48, "(010)": 0.702, "(110)": 0.547, "(101)": 0.474, "(011)": 0.553, "(111)": 0.517, "mean over all planes": 0.539}, "area_of_both_spins_per_A2": 22.0, "mean_speed_1e5_m_s": 5.44, "states_per_eV_and_atom": 0.494}, "TASK": {"rho_lambda_1e-16_ohm_m2": {"along a": 16.5, "along b": 9.35, "along c": 19.5, "mean": 13.7}, "ballistic_conductance_1e15_S_m2": {"(001)": 0.416, "(100)": 0.49, "(010)": 0.709, "(110)": 0.557, "(101)": 0.484, "(011)": 0.561, "(111)": 0.527, "mean over all planes": 0.547}, "area_of_both_spins_per_A2": 22.3, "mean_speed_1e5_m_s": 5.88, "states_per_eV_and_atom": 0.462}, "HSE06": {"rho_lambda_1e-16_ohm_m2": {"along a": 17.8, "along b": 9.5, "along c": 20.6, "mean": 14.3}, "ballistic_conductance_1e15_S_m2": {"(001)": 0.386, "(100)": 0.461, "(010)": 0.691, "(110)": 0.534, "(101)": 0.457, "(011)": 0.547, "(111)": 0.503, "mean over all planes": 0.525}, "area_of_both_spins_per_A2": 21.4, "mean_speed_1e5_m_s": 6.45, "states_per_eV_and_atom": 0.403}}, "mean_rho_lambda": {"range_across_methods_as_percent_of_their_mean": 11.0, "over_copper's_in_the_same_functional": {"r²SCAN": 2.12, "PBEsol": 2.13, "RPBE": 2.05, "r²SCAN with spin–orbit coupling": 2.31, "LAK": 2.11, "TASK": 2.09, "HSE06": 2.17}}, "sheets_in_r²SCAN_at_0_K_with_at_least_1_percent_of_the_area": [{"copies": 1, "form": "open", "percent_of_the_area": 69.0, "mean_speed_1e5_m_s": 5.39}, {"copies": 1, "form": "open", "percent_of_the_area": 26.0, "mean_speed_1e5_m_s": 5.66}, {"copies": 2, "form": "closed, around electrons", "percent_of_the_area": 5.4, "mean_speed_1e5_m_s": 6.83}], "percent_of_the_projected_states_within_0.1_eV_of_the_Fermi_level_in_r²SCAN": {"Zr s": 3, "Zr p": 2, "Zr d": 59, "Au s": 6, "Au p": 15, "Au d": 15}, "notes_on_the_results": {"doubts": ["In HSE06 the program warned of a possible lower state, with a gap or unpaired spins, though true metals can get that warning too. A search of the primitive cell found none."]}, "run_times": ["r²SCAN relaxation of the crystal, with a search for lower electronic states, in the DFT code (8 atoms): 241 s on 32 vCPUs (Intel Xeon).", "PBEsol relaxation of the crystal, with a search for lower electronic states, in the DFT code (8 atoms): 230 s on 32 vCPUs (Intel Xeon).", "RPBE relaxation of the crystal, with a search for lower electronic states, in the DFT code (8 atoms): 71 s on 32 vCPUs (AMD EPYC).", "r²SCAN Fermi surface, in the DFT code (8 atoms): 46 s on 16 vCPUs (Intel Xeon 6975P-C).", "PBEsol Fermi surface, in the DFT code (8 atoms): 23 s on 16 vCPUs (Intel Xeon 6975P-C).", "RPBE Fermi surface, in the DFT code (8 atoms): 29 s on 16 vCPUs (Intel Xeon).", "r²SCAN with spin–orbit coupling Fermi surface, in the DFT code (8 atoms): 141 s on 16 vCPUs (Intel Xeon).", "LAK Fermi surface, in the DFT code (8 atoms): 24 s on 16 vCPUs (AMD EPYC).", "TASK Fermi surface, in the DFT code (8 atoms): 31 s on 16 vCPUs (AMD EPYC).", "HSE06 Fermi surface, in the DFT code (8 atoms): 65 s on 16 vCPUs (AMD EPYC).", "HSE06 Fermi surface after a search for lower electronic states, in the DFT code (8 atoms): 296 s on 16 vCPUs (AMD EPYC)."]}